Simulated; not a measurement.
{"material": "R-3m CdCl₂(0001) on R3m GeTe(11-20)", "family": "junctions of semiconductors and insulators", "design": {"substrate": "GeTe", "film": "CdCl2", "fit": 1}, "method": "One abrupt interface between two stoichiometric slabs in vacuum, at 0 K, with the film strained to the substrate. Indices are on the axes of each space group's standard setting. Each crystal was relaxed beforehand in r²SCAN+rVV10 in VASP. The learned potential PET-MAD ranked its faces and endings, and with D3 chose the arrangement, and but for magnetic metals and some other magnets set the film's thinning and inner displacements and each slab's far face, which DFT holds as they are. r²SCAN+rVV10 in our DFT code (PAW, 480 eV, dipole correction) relaxed up to 6 Å on each side of the interface, and the same atoms of each slab alone, for up to three pairs of endings. The values are those of the pair with the highest work of separation less the cost of its two cuts, which is the potential's less what the bare slabs gain in DFT. Band edges are those of the unstrained bulk crystals in HSE06, plus any spin–orbit shift, lined up by the atoms' potentials in each slab's middle, and followed to the interface along any field there. The spin–orbit shifts of GeTe are HSE06's own, on that build. They're how far the whole zone's edges move, against the mean potential, when the coupling is turned on. The spin–orbit shifts of CdCl₂ are from r²SCAN in VASP.", "check_against_measurements": {"summary": "The valence offsets were compared with published measurements on 103 pairs, whatever face was measured, and the conduction offsets on 40, many of them derived from measured gaps. They were 0.91 and 0.93 eV off (root mean square). Half of the valence offsets were within 0.38 eV, but 19 missed by over 1 eV, and the worst by 3.9 eV. Sorted afterwards, those with a face that is said to be made neutral by a partly filled plane, or with a warning of a field, did no better than predicting no change, and those with a gap of over 6 eV were about 1.2 eV off. The work and the dipole are unchecked. About a fifth of the library was added after this comparison: most of its magnets, ordered alloys and semimetals, every crystal of over 24 atoms, and those with Pr, Nd or a noble gas.", "properties": {"valence offset": {"bar": "missed, with a mean error in a change of 0.92 eV, against a bar of 0.35 and 1.76 for predicting no change", "least_change_taken_as_resolved": "0.95 eV"}, "conduction offset": {"bar": "missed, with a mean error in a change of 0.70 eV, against a bar of 0.35 and 1.42 for predicting no change", "least_change_taken_as_resolved": "0.95 eV"}}}, "known_limit": "Our DFT code often warns that a k-mesh, which is shifted off Γ, lacks the crystal's symmetry. For 107 bulk crystals with that warning, the HSE06 gaps were within 0.1 eV of VASP's. Its effect on the slabs is untested.", "warnings": ["Nothing tests how far the two crystals would react in time, or whether this interface could be grown. Other faces, endings or oxygen contents can give very different values."], "caution": "Some of these results are doubtful; see the notes after them.", "substrate": {"formula": "GeTe", "space_group": "R3m", "lattice_lengths_A": [4.177, 4.177, 10.751], "face": "(11-20)", "cells_in_the_ending": 1, "outer_planes_before_relaxing": "GeTe, GeTe at 2.1 Å", "on_the_relaxed_bare_face": "each element's outermost atom lies at a depth of 0.0 Å for Te and 0.2 Å for Ge", "hse06_gap_eV": 0.6, "r2scan_rvv10_gap_without_spin_orbit_coupling_eV": 0.55, "spin_orbit_coupling_included": true, "bare_ionisation_energy_eV": 4.66, "bare_electron_affinity_eV": 4.06}, "film": {"formula": "CdCl2", "space_group": "R-3m", "lattice_lengths_A": [3.84, 3.84, 17.376], "face": "(0001)", "cells_in_the_ending": 1, "outer_planes_before_relaxing": "Cl, Cd at 1.4 Å, Cl at 2.9 Å", "on_the_relaxed_bare_face": "each element's outermost atom lies at a depth of 0.0 Å for Cl and 1.4 Å for Cd", "note": "The lattice lengths are the unstrained crystal's, and the bare levels the strained film's.", "hse06_gap_eV": 4.86, "r2scan_rvv10_gap_without_spin_orbit_coupling_eV": 4.06, "spin_orbit_coupling_included": true, "bare_ionisation_energy_eV": 8.78, "bare_electron_affinity_eV": 3.92}, "fit": "8 cells of CdCl₂(0001) on 4 of GeTe(11-20), with [1-210] along [1-102], in 103.7 Å² and 184 atoms; the film is strained by +4.7% and −3.1% in the plane and −0.5% along its normal", "values": {"valence_offset_eV": -4.21, "conduction_offset_eV": 0.05, "work_of_separation_J_per_m2": 0.2, "shortest_distance_across_A": 3.55, "interface_dipole_eV": -0.08, "alignment": "between types I and II, as the two conduction edges are nearly level"}, "standard_errors": {}, "definitions": {"valence_offset_eV": "The film's valence edge less the substrate's.", "conduction_offset_eV": "The film's conduction edge less the substrate's.", "work_of_separation_J_per_m2": "The energy to part the interface into two relaxed slabs, with the film still strained.", "shortest_distance_across_A": "The shortest distance between an atom of the substrate and one of the film.", "interface_dipole_eV": "How far joining raises the film's levels against the substrate's, from where a common vacuum level puts them."}, "search": ["the learned potential PET-MAD, with D3's dispersion, relaxed 32 placings, and has a work of separation of 0.26 J/m² for this one", "GeTe ends, before relaxing and in one cell of its face, in GeTe, GeTe at 2.1 Å", "CdCl₂ ends, before relaxing and in one cell of its face, in Cl, Cd at 1.4 Å, Cl at 2.9 Å"], "other_endings": [], "bonding": "shortest distance across 3.55 Å (Cl–Ge, the film's atom first); contacts within 1.17 times their covalent radii and 0.7 Å of both atoms' shortest: none", "structure": {"cell_A": [[4.6, 6.002, 0.0], [-12.678, 6.002, 0.0], [0.0, 0.0, 57.6]], "symbols": "Ge Te Ge Te Ge Te Ge Te Ge Te Ge Te Ge Te Ge Te Ge Te Ge Te Ge Te Ge Te Ge Te Ge Te Ge Te Ge Te Ge Te Ge Te Ge Te Ge Te Ge Te Ge Te Ge Te Ge Te Ge Te Ge Te Ge Te Ge Te Ge Te Ge Te Ge Te Ge Te Ge Te Ge Te Ge Te Ge Te Ge Te Ge Te Ge Te Ge Te Ge Te Ge Te Ge Te Ge Te Cl Cd Cl Cl Cd Cl Cl Cd Cl Cl Cd Cl Cl Cd Cl Cl Cd Cl Cl Cd Cl Cl Cd Cl Cl Cd Cl Cl Cd Cl Cl Cd Cl Cl Cd Cl Cl Cd Cl Cl Cd Cl Cl Cd Cl Cl Cd Cl Cl Cd Cl Cl Cd Cl Cl Cd Cl Cl Cd Cl Cl Cd Cl Cl Cd Cl Cl Cd Cl Cl Cd Cl Cl Cd Cl Cl Cd Cl Cl Cd Cl Cl Cd Cl Cl Cd Cl Cl Cd Cl Cl Cd Cl Cl Cd Cl", "substrate_atoms": 88, "positions_from_the_learned_potential_A": [[-8.66, 6.07, 6.87], [-4.25, 8.76, 6.6], [-6.28, 8.94, 8.48], [-10.87, 5.78, 8.68], [-8.44, 6.08, 10.95], [-4.22, 8.8, 10.87], [-6.08, 8.99, 12.93], [-10.83, 5.79, 12.93], [-8.38, 5.99, 15.02], [-4.21, 8.8, 15.02], [-6.08, 8.99, 17.11], [-10.83, 5.79, 17.11], [-8.38, 5.99, 19.2], [-4.21, 8.8, 19.2], [-6.08, 8.99, 21.29], [-10.83, 5.79, 21.29], [-8.44, 6.09, 23.3], [-4.22, 8.8, 23.34], [-6.29, 8.95, 25.73], [-10.9, 5.8, 25.6], [-8.66, 6.09, 27.41], [-4.23, 8.77, 27.58], [-4.34, 6.07, 6.87], [-4.53, 2.76, 6.6], [-1.96, 8.94, 8.48], [-6.56, 5.78, 8.68], [-4.13, 6.08, 10.95], [-4.5, 2.79, 10.87], [-1.76, 8.99, 12.93], [-6.51, 5.79, 12.93], [-4.06, 5.99, 15.02], [-4.49, 2.79, 15.02], [-1.76, 8.99, 17.11], [-6.51, 5.79, 17.11], [-4.06, 5.99, 19.2], [-4.49, 2.79, 19.2], [-1.76, 8.99, 21.29], [-6.51, 5.79, 21.29], [-4.11, 6.08, 23.29], [-4.5, 2.8, 23.33], [-1.97, 8.95, 25.72], [-6.58, 5.79, 25.57], [-4.33, 6.08, 27.37], [-4.54, 2.8, 27.58], [4.3, 6.07, 6.87], [-8.57, 8.76, 6.6], [2.08, 2.94, 8.48], [2.08, 5.78, 8.68], [-0.09, 0.08, 10.95], [-8.54, 8.8, 10.87], [2.28, 2.99, 12.93], [2.13, 5.79, 12.93], [4.58, 5.99, 15.02], [-8.53, 8.8, 15.02], [2.28, 2.99, 17.11], [2.13, 5.79, 17.11], [4.58, 5.99, 19.2], [-8.53, 8.8, 19.2], [2.28, 2.99, 21.29], [2.13, 5.79, 21.29], [-0.07, 0.08, 23.3], [-8.54, 8.81, 23.34], [2.07, 2.96, 25.74], [2.09, 5.8, 25.59], [4.3, 6.12, 27.44], [-8.56, 8.78, 27.6], [-0.02, 6.07, 6.87], [-0.21, 2.76, 6.6], [-2.24, 2.94, 8.48], [-2.24, 5.78, 8.68], [0.19, 6.08, 10.95], [-0.18, 2.79, 10.87], [-2.04, 2.99, 12.93], [-2.19, 5.79, 12.93], [0.26, 5.99, 15.02], [-0.17, 2.79, 15.02], [-2.04, 2.99, 17.11], [-2.19, 5.79, 17.11], [0.26, 5.99, 19.2], [-0.17, 2.79, 19.2], [-2.04, 2.99, 21.29], [-2.19, 5.79, 21.29], [0.21, 6.09, 23.3], [-0.18, 2.8, 23.34], [-2.25, 2.96, 25.72], [-2.23, 5.8, 25.56], [-0.01, 6.1, 27.4], [-0.23, 2.81, 27.59], [-0.69, 2.95, 51.0], [-2.41, 4.46, 49.57], [-0.38, 5.21, 48.15], [-2.53, 4.43, 45.2], [-0.51, 5.18, 43.77], [-0.78, 2.93, 42.35], [-0.52, 5.18, 39.44], [-0.79, 2.93, 38.01], [-2.51, 4.43, 36.58], [-0.95, 2.89, 33.65], [1.07, 3.65, 32.26], [-0.67, 5.16, 30.79], [-2.13, 6.7, 51.0], [-3.85, 8.21, 49.57], [-1.82, 8.96, 48.15], [-3.98, 8.18, 45.2], [-1.95, 8.93, 43.77], [-2.23, 6.68, 42.35], [-1.96, 8.93, 39.44], [-2.24, 6.68, 38.01], [-3.96, 8.18, 36.58], [-2.42, 6.63, 33.64], [-0.37, 7.39, 32.25], [-2.11, 8.89, 30.81], [1.61, 5.95, 51.0], [-0.11, 7.46, 49.57], [-2.68, 2.21, 48.15], [-0.23, 7.43, 45.2], [-2.81, 2.18, 43.77], [1.52, 5.93, 42.35], [-2.82, 2.17, 39.44], [1.51, 5.93, 38.01], [-0.21, 7.43, 36.58], [1.32, 5.89, 33.66], [-1.22, 0.63, 32.29], [-2.92, 2.12, 30.82], [-4.43, 3.7, 51.0], [-6.15, 5.21, 49.57], [-4.12, 5.96, 48.15], [-6.28, 5.18, 45.2], [-4.25, 5.93, 43.77], [-4.53, 3.68, 42.35], [-4.26, 5.93, 39.44], [-4.54, 3.68, 38.01], [-6.26, 5.18, 36.58], [-4.7, 3.63, 33.65], [-2.67, 4.39, 32.26], [-4.41, 5.89, 30.79], [-5.87, 7.45, 51.0], [-7.59, 8.96, 49.57], [-5.57, 9.71, 48.15], [-7.72, 8.93, 45.2], [-5.7, 9.68, 43.77], [-5.97, 7.43, 42.35], [-5.71, 9.68, 39.44], [-5.98, 7.43, 38.01], [-7.7, 8.93, 36.58], [-6.15, 7.38, 33.64], [-4.13, 8.14, 32.25], [-5.88, 9.66, 30.82], [-8.17, 4.45, 51.0], [-9.89, 5.96, 49.57], [-7.87, 6.71, 48.15], [-10.02, 5.93, 45.2], [-8.0, 6.68, 43.77], [-8.27, 4.43, 42.35], [-8.01, 6.68, 39.44], [-8.28, 4.43, 38.01], [-10.0, 5.93, 36.58], [-8.45, 4.37, 33.66], [-6.41, 5.13, 32.28], [-8.13, 6.62, 30.81], [-9.62, 8.2, 51.0], [1.34, 3.7, 49.57], [3.37, 4.46, 48.15], [1.21, 3.68, 45.2], [3.24, 4.43, 43.77], [-9.72, 8.18, 42.35], [3.22, 4.43, 39.44], [-9.73, 8.18, 38.01], [1.23, 3.68, 36.58], [-9.89, 8.14, 33.65], [-7.88, 8.9, 32.26], [3.06, 4.42, 30.81], [-7.32, 11.2, 51.0], [-0.96, 0.7, 49.57], [1.07, 1.46, 48.15], [-1.09, 0.67, 45.2], [0.94, 1.43, 43.77], [-7.42, 11.18, 42.35], [0.92, 1.42, 39.44], [-7.43, 11.18, 38.01], [-1.07, 0.68, 36.58], [-7.61, 11.13, 33.67], [-10.16, 5.88, 32.3], [0.82, 1.36, 30.83]], "relaxed_positions_A": [[-8.66, 6.07, 6.87], [-4.25, 8.76, 6.6], [-6.28, 8.94, 8.48], [-10.87, 5.78, 8.68], [-8.44, 6.08, 10.95], [-4.22, 8.8, 10.87], [-6.08, 8.99, 12.93], [-10.83, 5.79, 12.93], [-8.38, 5.99, 15.02], [-4.21, 8.8, 15.02], [-6.08, 8.99, 17.11], [-10.83, 5.79, 17.11], [-8.38, 5.99, 19.2], [-4.21, 8.8, 19.2], [-6.08, 8.99, 21.29], [-10.83, 5.79, 21.29], [-8.47, 6.08, 23.25], [-4.24, 8.8, 23.36], [-6.31, 8.93, 25.68], [-10.92, 5.8, 25.53], [-8.69, 6.09, 27.32], [-4.27, 8.75, 27.53], [-4.34, 6.07, 6.87], [-4.53, 2.76, 6.6], [-1.96, 8.94, 8.48], [-6.56, 5.78, 8.68], [-4.13, 6.08, 10.95], [-4.5, 2.79, 10.87], [-1.76, 8.99, 12.93], [-6.51, 5.79, 12.93], [-4.06, 5.99, 15.02], [-4.49, 2.79, 15.02], [-1.76, 8.99, 17.11], [-6.51, 5.79, 17.11], [-4.06, 5.99, 19.2], [-4.49, 2.79, 19.2], [-1.76, 8.99, 21.29], [-6.51, 5.79, 21.29], [-4.14, 6.09, 23.25], [-4.51, 2.79, 23.36], [-1.99, 8.93, 25.66], [-6.6, 5.8, 25.5], [-4.36, 6.09, 27.28], [-4.57, 2.78, 27.52], [4.3, 6.07, 6.87], [-8.57, 8.76, 6.6], [2.08, 2.94, 8.48], [2.08, 5.78, 8.68], [-0.09, 0.08, 10.95], [-8.54, 8.8, 10.87], [2.28, 2.99, 12.93], [2.13, 5.79, 12.93], [4.58, 5.99, 15.02], [-8.53, 8.8, 15.02], [2.28, 2.99, 17.11], [2.13, 5.79, 17.11], [4.58, 5.99, 19.2], [-8.53, 8.8, 19.2], [2.28, 2.99, 21.29], [2.13, 5.79, 21.29], [-0.11, 0.08, 23.25], [-8.56, 8.8, 23.36], [2.06, 2.94, 25.68], [2.07, 5.8, 25.52], [4.27, 6.12, 27.35], [-8.59, 8.76, 27.55], [-0.02, 6.07, 6.87], [-0.21, 2.76, 6.6], [-2.24, 2.94, 8.48], [-2.24, 5.78, 8.68], [0.19, 6.08, 10.95], [-0.18, 2.79, 10.87], [-2.04, 2.99, 12.93], [-2.19, 5.79, 12.93], [0.26, 5.99, 15.02], [-0.17, 2.79, 15.02], [-2.04, 2.99, 17.11], [-2.19, 5.79, 17.11], [0.26, 5.99, 19.2], [-0.17, 2.79, 19.2], [-2.04, 2.99, 21.29], [-2.19, 5.79, 21.29], [0.18, 6.09, 23.25], [-0.19, 2.79, 23.36], [-2.25, 2.94, 25.65], [-2.24, 5.8, 25.49], [-0.04, 6.12, 27.31], [-0.26, 2.79, 27.54], [-0.7, 2.95, 51.01], [-2.42, 4.45, 49.58], [-0.39, 5.2, 48.16], [-2.55, 4.42, 45.21], [-0.53, 5.17, 43.78], [-0.8, 2.93, 42.36], [-0.54, 5.17, 39.45], [-0.81, 2.92, 38.02], [-2.53, 4.43, 36.6], [-0.95, 2.89, 33.67], [1.06, 3.64, 32.24], [-0.66, 5.15, 30.81], [-2.15, 6.7, 51.01], [-3.87, 8.2, 49.58], [-1.84, 8.96, 48.16], [-4.0, 8.17, 45.21], [-1.97, 8.93, 43.78], [-2.24, 6.68, 42.36], [-1.98, 8.92, 39.45], [-2.26, 6.68, 38.02], [-3.97, 8.18, 36.6], [-2.42, 6.63, 33.65], [-0.38, 7.39, 32.24], [-2.1, 8.9, 30.83], [1.6, 5.95, 51.01], [-0.12, 7.45, 49.58], [-2.69, 2.2, 48.16], [-0.25, 7.42, 45.21], [-2.83, 2.17, 43.78], [1.5, 5.93, 42.36], [-2.84, 2.17, 39.45], [1.49, 5.92, 38.02], [-0.23, 7.43, 36.6], [1.31, 5.88, 33.67], [-1.23, 0.63, 32.29], [-2.92, 2.12, 30.85], [-4.45, 3.7, 51.01], [-6.17, 5.2, 49.58], [-4.14, 5.95, 48.16], [-6.3, 5.17, 45.21], [-4.27, 5.92, 43.78], [-4.54, 3.68, 42.36], [-4.28, 5.92, 39.45], [-4.56, 3.67, 38.02], [-6.27, 5.18, 36.6], [-4.7, 3.63, 33.67], [-2.67, 4.39, 32.25], [-4.4, 5.88, 30.82], [-5.89, 7.45, 51.01], [-7.61, 8.95, 49.58], [-5.58, 9.71, 48.16], [-7.74, 8.92, 45.21], [-5.71, 9.68, 43.78], [-5.99, 7.43, 42.36], [-5.72, 9.67, 39.45], [-6.0, 7.43, 38.02], [-7.72, 8.93, 36.6], [-6.15, 7.39, 33.66], [-4.14, 8.14, 32.22], [-5.87, 9.67, 30.84], [-8.19, 4.45, 51.01], [-9.91, 5.95, 49.58], [-7.88, 6.7, 48.16], [-10.04, 5.92, 45.21], [-8.01, 6.68, 43.78], [-8.29, 4.43, 42.36], [-8.03, 6.67, 39.45], [-8.3, 4.42, 38.02], [-10.02, 5.93, 36.6], [-8.46, 4.37, 33.68], [-6.42, 5.13, 32.28], [-8.13, 6.62, 30.85], [-9.64, 8.2, 51.01], [1.32, 3.7, 49.58], [3.35, 4.45, 48.16], [1.19, 3.67, 45.21], [3.22, 4.42, 43.78], [-9.73, 8.18, 42.36], [3.21, 4.42, 39.45], [-9.74, 8.18, 38.02], [1.22, 3.68, 36.6], [-9.89, 8.15, 33.67], [-7.88, 8.9, 32.24], [3.07, 4.43, 30.83], [-7.34, 11.2, 51.01], [-0.98, 0.7, 49.58], [1.05, 1.45, 48.16], [-1.11, 0.67, 45.21], [0.92, 1.42, 43.78], [-7.43, 11.18, 42.36], [0.91, 1.42, 39.45], [-7.44, 11.18, 38.02], [-1.09, 0.68, 36.6], [-7.61, 11.13, 33.7], [-10.16, 5.88, 32.3], [0.83, 1.36, 30.86]], "largest_force_eV_per_A": 0.013}, "notes_on_the_results": {"warnings": ["The comparison with measurements had no search of the whole zone, and took every spin–orbit shift from r²SCAN, so it doesn't test how the edges of GeTe are found here."]}, "run_times": ["structure search with the learned potential PET-MAD and D3 (184 atoms): 250 s on 16 vCPUs (AMD EPYC).", "r²SCAN+rVV10 potentials and edges of a bulk crystal in our DFT code, 2 runs (2 to 3 atoms): 5 to 11 s each on 16 vCPUs (AMD EPYC).", "HSE06 band edges of a bulk crystal in our DFT code, 2 runs (2 to 3 atoms): 5 to 11 s each on 16 vCPUs (AMD EPYC).", "r²SCAN+rVV10 relaxation of a slab in our DFT code, 3 runs (88 to 184 atoms): 36 to 929 s each on 16 vCPUs (AMD EPYC, Intel Xeon).", "r²SCAN+rVV10 single point of a slab in our DFT code, 3 runs (88 to 184 atoms): 53 to 469 s each on 16 vCPUs (AMD EPYC, Intel Xeon).", "HSE06 band edges of GeTe, at listed points and over the zone, in our DFT code (2 atoms): 11 s on 16 vCPUs (AMD EPYC).", "HSE06 band edges of GeTe over the zone, without and with spin–orbit coupling, each started from r²SCAN, in our DFT code (2 atoms): 110 s on 16 vCPUs (Intel Xeon).", "HSE06 band edges of CdCl₂, at listed points and over the zone, in our DFT code (3 atoms): 16 s on 16 vCPUs (AMD EPYC)."]}